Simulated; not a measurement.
{"reaction": "Pt(acac)2 + SiH(CH3)3 → PtH(acac) + Si(CH3)3(OC(CH3)(CHC(CH3)(O)))", "what": "Exchange of ligands in the gas: acac on Pt changes places with H on the Si of SiH(CH3)3.", "abbreviations": {"acac": "acetylacetonate, C5H7O2"}, "about": "One reaction of two uncharged molecules in the gas. The first is a precursor for atomic layer or chemical vapour deposition, a fragment of one or the product of its earlier exchanges, and the other a co-reactant, etchant, by-product or radical that it may meet. Such reactions run where doses overlap, and are only analogues of those on a surface. The reaction was listed by rule, so the same pair may react faster in another way, and its molecules may never have been made. Each is taken as a monomer, though some, such as BH3 and many of Al's, dimerise. Formulas show which atoms are joined, and no multiple bonds.", "method": {"program": "PySCF 2.15.1, in Gaussian basis sets with density fitting. Elements beyond Kr have scalar-relativistic core potentials, and lighter ones no relativity.", "search": "The learned potential OrbMol-v2 searched each molecule's shapes, conformers and spins. It sought the path from random guesses with the bonds half made, and by drawing the free molecules together, and followed each saddle down on both sides. Isomers of one complex are taken to interconvert freely.", "structures": "The lowest few forms of each molecule and the lowest path's saddles were relaxed in ωB97X-D3(BJ), in def2-TZVP with def2-SVP on C and H. So were that path's intermediates, and the reactants' complex and the deepest one where the potential binds them by over 34 kJ/mol, in one whole spin. That functional also gave the harmonic vibrations (by finite differences), the dipoles, the Mayer bond orders and the Hirshfeld charges, whose free atoms are spherical, spin-restricted Hartree–Fock ones.", "energies": "Single points on those structures in def2-TZVPD, with no counterpoise correction. ωB97M-V is the main method, and each molecule has the spin that is lowest in it. Open shells are unrestricted, and so is a singlet saddle, pair's complex or molecule with a partly filled d shell, where ωB97X-D3(BJ) finds that lower. Those states were tested for stability only in that functional, from which the others start. The d⁰ molecules of Cr, Ru and Os were tested too, unless a doubt says otherwise, but are taken as open shells only where all four functionals prefer that by 8 kJ/mol or more, since exact exchange favours it. Other singlet molecules are restricted and untested. r²SCAN has no exact exchange, and usually puts barriers too low. Spin–orbit coupling is left out, but for the levels of free O, OH and halogen atoms, which are from separate first-order PBE0 runs in our DFT code.", "thermal_terms": "Ideal gases at 1 bar, of rigid rotors with unscaled harmonic vibrations, each in one conformer. The entropy of modes under about 100 cm⁻¹ is damped by Grimme's formula. All the methods share these terms.", "rates": "Transition-state theory from the free reactants over each saddle, with Eckart's tunnelling. That is in series with their meeting, as hard spheres 5 Å across, and with the products' parting, by detailed balance with such a meeting (or for a single product, with its falling apart at kT/h). They're forward rates, in the limit of high pressure, with any complex in a steady state. An error of 10 kJ/mol changes one eightfold at 300 °C. The shared entropies' error can be tenfold too, and isn't in the spread."}, "known_errors": ["Against measurements on small molecules, ωB97M-V missed three of our five marks. Its reaction enthalpies are off by 7 kJ/mol on average (8%) in 27 cases with no transition metal, which passed, and by 20 (24%) in 14 with one, which missed. Its 16 rates of abstraction are off threefold on average, which passed. Its 12 other rates are off twentyfold, and their changes between like cases by 106%, which missed. The worst are its only two of transition metals: Ti(NMe2)4 with NH3 is ten million times too slow, for no known reason, and Fe(CO)4 with H2, which changes spin, 20,000 times too fast. Its 20 activation energies are off by 7 kJ/mol (42%), which missed. In that order CCSD(T), which lacks that Ti case, is off by 6%, 16%, elevenfold, eightfold and 21%. Four more cases have no calculated rate. Nearly all the rates are of silanes and germanes, and none is of Mo, W, Ru, Rh or Ir, nor of an exchange between centres, a silylation, an addition to an oxo or a transfer of O.", "In 47 random cases with a rate, most of them small, a separate search from other random starts gave one over ten times higher in 1 (2%), by 300,000 times, and over ten times lower in 2.", "DFT refines only the potential's lowest saddle for a stage, unless that fails. "], "molecules": {"Pt(acac)2": {"spin": "singlet", "reacting_bonds": ["Pt–O 1.99 Å, order 0.60; summed over that group's 2 donor atoms, 1.21"], "charges_e": ["Pt +0.34"], "dipole_D": 0.0, "symmetry_number": 4}, "SiH(CH3)3": {"spin": "singlet", "reacting_bonds": ["Si–H 1.49 Å, order 0.94"], "charges_e": ["Si +0.36"], "dipole_D": 0.64, "symmetry_number": 3}, "PtH(acac)": {"spin": "singlet", "reacting_bonds": ["Pt–H 1.54 Å, order 0.98"], "charges_e": ["Pt +0.15"], "dipole_D": 2.88, "symmetry_number": 1}, "Si(CH3)3(OC(CH3)(CHC(CH3)(O)))": {"spin": "singlet", "reacting_bonds": ["Si–O 1.68 Å, order 1.01"], "charges_e": ["Si +0.45"], "dipole_D": 4.16, "symmetry_number": 1}}, "reaction_enthalpy_at_298_K_kJ_mol": {"ωB97M-V": 101.5, "PW6B95-D3(BJ)": 109.7, "PBE0-D3(BJ)": 114.4, "r²SCAN-D4": 133.2, "range": "31.7 kJ/mol, 28% of their mean size", "signs": "agree"}, "of_which_zero_point_kJ_mol": -8.3, "reaction_entropy_at_298_K_J_mol_K": 76.3, "ωB97M-V_reaction_free_energy_at_1_bar_kJ_mol": {"100 °C": 73.6, "200 °C": 66.8, "300 °C": 60.0, "400 °C": 53.3}, "paths": [{"whole_spin": "singlet", "tries": 310, "path": "The lowest found. A lower one may exist.", "stages": [{"saddle_between": "the reactants' complex and an intermediate that of the reacting bonds has only the old Pt–O and the new Pt–H, by descents in DFT", "imaginary_mode_cm-1": "132i", "enthalpy_over_the_free_reactants_at_298_K_kJ_mol": {"ωB97M-V": 99.4, "PBE0-D3(BJ)": 99.2, "r²SCAN-D4": 99.2, "range": "0.2 kJ/mol, 0% of their mean size", "signs": "agree"}, "of_which_zero_point_kJ_mol": 0.5, "entropy_at_298_K_J_mol_K": -143.0, "parting": ["Pt–O 1.99 Å, order 0.60; summed over that group's 2 donor atoms, 0.78", "Si–H 1.52 Å, order 0.70"], "forming": ["Pt–H 1.86 Å, order 0.27", "Si–O 3.13 Å, order 0.02"], "other_bonds_between_the_two": ["Pt–Si 3.22 Å, order 0.14"], "charge_on_the_first_reactants_atoms_e": -0.04, "structure_Å": "Pt 0.00 0.00 0.00; C 2.31 0.52 3.55; H 2.88 -0.12 4.23; H 2.99 1.28 3.12; H 1.53 1.06 4.11; C 1.66 -0.24 2.42; O 1.01 0.53 1.63; C 1.83 -1.63 2.37; H 2.43 -2.05 3.18; C 1.28 -2.58 1.45; C 1.54 -4.05 1.75; H 1.77 -4.57 0.81; H 2.34 -4.21 2.48; H 0.61 -4.49 2.15; O 0.61 -2.33 0.43; C -3.45 2.41 0.75; H -3.68 2.02 1.76; H -4.38 2.57 0.20; H -2.93 3.38 0.89; C -2.52 1.45 0.05; O -1.43 1.25 0.67; C -2.90 0.89 -1.18; H -3.88 1.17 -1.57; C -2.15 -0.02 -1.94; C -2.71 -0.54 -3.25; H -2.75 -1.64 -3.21; H -2.03 -0.26 -4.06; H -3.71 -0.14 -3.46; O -1.00 -0.48 -1.66; C 1.30 -2.36 -2.69; H 1.91 -2.96 -3.38; H 0.51 -1.86 -3.26; H 0.83 -3.02 -1.95; Si 2.39 -1.12 -1.84; H 1.66 -0.28 -0.80; C 3.81 -1.93 -0.93; H 3.45 -2.72 -0.25; H 4.51 -2.38 -1.65; H 4.36 -1.20 -0.32; C 3.02 0.16 -3.04; H 3.61 -0.32 -3.84; H 3.67 0.90 -2.54; H 2.19 0.70 -3.51"}, {"saddle_between": "an intermediate that of the reacting bonds has only the old Pt–O and the new Pt–H and the products' complex, by descents in DFT", "imaginary_mode_cm-1": "92i", "enthalpy_over_the_free_reactants_at_298_K_kJ_mol": {"ωB97M-V": 48.9, "PW6B95-D3(BJ)": 50.2, "PBE0-D3(BJ)": 50.0, "r²SCAN-D4": 44.1, "range": "6.1 kJ/mol, 13% of their mean size", "signs": "agree"}, "of_which_zero_point_kJ_mol": 4.5, "entropy_at_298_K_J_mol_K": -171.7, "parting": ["Pt–O 2.02 Å, order 0.49", "Si–H 2.95 Å, order 0.02"], "forming": ["Pt–H 1.53 Å, order 0.94", "Si–O 1.84 Å, order 0.69"], "other_bonds_between_the_two": ["Pt–Si 2.66 Å, order 0.46"], "charge_on_the_first_reactants_atoms_e": 0.05, "structure_Å": "Pt 0.00 0.00 0.00; C -2.53 -3.14 1.82; H -2.38 -4.22 1.90; H -2.70 -2.73 2.82; H -3.43 -2.93 1.22; C -1.35 -2.42 1.20; O -1.53 -1.21 0.92; C -0.14 -3.15 1.01; H -0.15 -4.20 1.30; C 1.08 -2.65 0.54; C 2.27 -3.57 0.45; H 3.12 -3.13 0.99; H 2.06 -4.57 0.85; H 2.56 -3.66 -0.61; O 1.34 -1.46 0.15; C -2.97 3.12 -0.08; H -3.08 3.17 1.02; H -3.95 3.31 -0.54; H -2.26 3.90 -0.38; C -2.41 1.76 -0.44; O -1.20 1.61 -0.11; C -3.28 0.82 -1.04; H -4.33 1.11 -1.05; C -3.02 -0.44 -1.55; C -4.17 -1.36 -1.88; H -4.04 -2.29 -1.31; H -4.13 -1.62 -2.95; H -5.15 -0.92 -1.65; O -1.87 -0.97 -1.79; C 0.03 -2.36 -2.93; H 0.99 -2.53 -3.44; H -0.78 -2.79 -3.55; H 0.04 -2.92 -1.98; Si -0.27 -0.55 -2.59; H 1.13 0.93 -0.45; C 1.45 0.22 -2.79; H 2.19 -0.24 -2.11; H 1.74 0.00 -3.83; H 1.46 1.31 -2.65; C -1.18 0.42 -3.93; H -0.51 0.63 -4.78; H -1.51 1.40 -3.53; H -2.08 -0.10 -4.30"}], "lowest_complexes_found": [{"what": "an intermediate that of the reacting bonds has only the old Pt–O and the new Pt–H", "enthalpy_over_the_free_reactants_at_298_K_kJ_mol": {"ωB97M-V": -47.4, "PW6B95-D3(BJ)": -37.1, "PBE0-D3(BJ)": -50.8, "r²SCAN-D4": -64.6, "range": "27.5 kJ/mol, 55% of their mean size", "signs": "agree"}, "entropy_at_298_K_J_mol_K": -154.7, "parting": ["Pt–O 1.99 Å, order 0.57; summed over that group's 2 donor atoms, 0.81", "Si–H 2.59 Å, order 0.08"], "forming": ["Pt–H 1.54 Å, order 0.88", "Si–O 2.97 Å, order 0.00; summed over that group's 2 donor atoms, 0.05"], "other_bonds_between_the_two": ["Pt–Si 2.31 Å, order 0.92"], "charge_on_the_first_reactants_atoms_e": 0.06}]}], "rates": {"°C": [100, 200, 300, 400], "log10_rate_constant_cm3_per_molecule_and_s": {"ωB97M-V": [-28.0, -25.0, -23.1, -21.7], "PBE0-D3(BJ)": [-27.9, -25.0, -23.1, -21.7], "r²SCAN-D4": [-28.0, -25.0, -23.1, -21.7], "range": [0.1, 0.0, 0.0, 0.0]}, "ωB97M-V_log10_chance_per_collision": [-18.4, -15.5, -13.6, -12.3], "ωB97M-V_limited_at_300_°C_by": "a saddle", "ωB97M-V_tunnelling_factor_at_the_highest_saddle": [1.0, 1.0, 1.0, 1.0]}, "doubts": ["Some of these results are doubtful; see the notes after them."], "notes_on_the_results": {"doubts": ["The singlet saddle didn't converge in PW6B95-D3(BJ)."]}, "run_times": ["search over shapes, conformers and spins, with the learned potential OrbMol-v2, 2 runs (27 to 29 atoms): 145 to 201 s each on 16 vCPUs (AMD EPYC).", "ωB97X-D3(BJ) relaxations and vibrations, and single points in four functionals, in PySCF (29 atoms): 3,255 s on 16 vCPUs (AMD EPYC).", "search over shapes, conformers and spins, with the learned potential OrbMol-v2, 2 runs (14 to 16 atoms): 17 to 78 s each on 4 vCPUs (AMD EPYC, Intel Xeon).", "ωB97X-D3(BJ) relaxations and vibrations, and single points in four functionals, in PySCF (14 atoms): 213 s on 4 vCPUs (AMD EPYC).", "ωB97X-D3(BJ) relaxations and vibrations, and single points in four functionals, in PySCF, 2 runs (16 to 27 atoms): 1,470 to 2,728 s each on 8 vCPUs (AMD EPYC).", "search for a reaction's path, with the learned potential OrbMol-v2 (43 atoms): 4,905 s on 16 vCPUs (AMD EPYC).", "ωB97X-D3(BJ) saddle search and vibrations, and single points in four functionals, in PySCF, 2 runs (43 atoms): 32,452 to 42,038 s each on 32 vCPUs (AMD EPYC, Intel Xeon).", "ωB97X-D3(BJ) relaxation of a complex, its vibrations, and single points in four functionals, in PySCF (43 atoms): 9,743 s on 32 vCPUs (AMD EPYC).", "search for a reaction's path, with the learned potential OrbMol-v2 (43 atoms): 3,724 s on 32 vCPUs (Intel Xeon)."]}